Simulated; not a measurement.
{"formula": "FrBaSb", "space_group": "Pnma", "property": "orbital make-up of the electronic states", "method": {"name": "r²SCAN+rVV10, with Löwdin's projections of the states", "program": "our DFT code", "known_error": "In our tests on 61 crystals, our DFT code and VASP agreed within 0.05 eV on a centre and 1 point on a share nine times in ten, but another choice of orbitals often changes a share by 10 to 60% of itself, and typically moves a centre by 0.1 eV, or by 0.3 for an early metal's d and 0.7 for a metal's p."}, "notes": ["Our DFT code projects the states on free atoms' orbitals, made orthogonal by Löwdin's method, and our own script averages over energy, so counts and shares are approximate.", "A shell's centre is the mean energy of the middle 80% of its filled states, over all its element's atoms, and its marks are the means around their 10% and 90% points. Its count includes its share of the bonds, so a formally empty shell has one too.", "Energies are from the valence-band top, and states are counted down to −17 eV. A shell may have gaps between its marks, so its centre is a mean and needn't be a level. Weight in a distant band can pull a mark far out, and the centre too.", "The shares of the highest filled and the lowest empty state are means over any states that are degenerate with them. Those within 0.3 eV can differ, since a flatter band nearby can outweigh that state.", "The empty d shell of Ba is projected on for the shares, and not for the counts.", "The d shell of Ba is wide enough to take in part of the neighbours' states, so its weight in the filled states can be too high.", "These states are calculated without spin–orbit coupling, which would split Ba 5p and Sb 5p.", "The remaining notes are on the crystal's structure and ground state.", "Nearly all the compounds of Fr from which the hull is built are copies of like elements' compounds, so a missing competing phase is likelier than usual.", "The gap in r²SCAN+rVV10 is typically 20 to 30% too narrow, by our tests."], "caution": "Some of these results are doubtful; see the notes after them.", "structure": {"cell": {"a": 9.904, "b": 5.856, "c": 9.956}, "sites": [["Fr", "4c", 0.0081, 0.25, 0.1692], ["Ba", "4c", 0.152, 0.25, 0.5831], ["Sb", "4c", 0.3015, 0.25, 0.898]], "relaxed_in": "r²SCAN+rVV10", "starting_structure": "a guess, made by putting other elements into another crystal's structure, with its cell estimated from like compounds, by learned potentials and a fit to DFT's volumes"}, "values": {"filled_shells": {"Ba 5p": {"electrons_per_atom": 6.0, "centre_eV": -13.41, "lower_mark_eV": -13.5, "upper_mark_eV": -13.3}, "Sb 5s": {"electrons_per_atom": 1.8, "centre_eV": -7.29, "lower_mark_eV": -8.1, "upper_mark_eV": -7.2}, "Sb 5p": {"electrons_per_atom": 4.9, "centre_eV": -0.54, "lower_mark_eV": -1.1, "upper_mark_eV": -0.2}}, "shares_within_0.3_eV_of_the_valence_band_top_percent": {"Sb 5p": 79, "Ba 5d": 14, "the rest": 8}, "shares_within_0.3_eV_of_the_conduction_band_bottom_percent": {"Ba 5d": 25, "Sb 5s": 14, "Sb 5p": 4, "the rest": 57}, "shares_of_the_highest_filled_state_percent": {"Sb 5p": 86, "Ba 5d": 10, "the rest": 5}, "shares_of_the_lowest_empty_state_percent": {"Sb 5s": 24, "Ba 5d": 6, "the rest": 69}}, "ground_state": {"method": "r²SCAN+rVV10", "program": "our DFT code", "energy_above_hull_meV_per_atom": 0, "magnetic_order": "none"}, "notes_on_the_results": {"notes": ["The highest energy at which Ba 5p holds most of the states is −13.28 eV, and the next band begins 4.45 eV above that.", "The rest of the states lies in shells that aren't named, such as most elements' outer s, or in no orbital, as between the atoms. At the conduction-band bottom it is so large that the named shells are a poor description. Most metals' empty p shells aren't projected on, so their neighbours' counts and shares take in part of that weight."]}, "run_times": {"this_property": ["Our DFT code, r²SCAN+rVV10 single point with density of states, 2 runs (12 atoms, 45 k-points, 360-point k-mesh for the density of states): 1.7 to 1.8 min each on 16 vCPUs (Intel Xeon).", "Of these, the runs added for the analysis of the shells (methods run: r²SCAN+rVV10) used 27 vCPU-minutes.", "Of these, the runs added for the analysis of the band edges (methods run: r²SCAN+rVV10) used 29 vCPU-minutes.", "A calculation may also rest on runs that weren't added for it."]}}